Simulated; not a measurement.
{"series": "Adsorption of the hydrides of C, N, O and F on Si(111), with one Cl on each top Si atom, beyond DFT", "what_changes": "the element", "about": "These values are gathered from the members' own records, and the series may have further members that aren't given here. A pair of members is compared in the methods that have both. The methods disagree on it if two put it in opposite orders, each by more than any stated margin, and it's otherwise too close to tell if one is within that margin. Signs are counted likewise. A percentage is null where the mean size is within the margin. Agreement between methods doesn't show that they're right.", "quantities": [{"quantity": "adsorption energy, in eV", "methods_and_checks": ["Plane-wave PAW DFT, with one adsorbate in a periodic slab's cell. A learned potential proposed the poses, r²SCAN+rVV10 relaxed the best, and the other functionals took its lowest structure, which they relaxed again on metals and left as it was elsewhere, so another form may be lower in them. Each value is for the lowest structure found in which the adsorbate stays whole, counted from the clean slab and the free adsorbate, and is negative for binding. A member that reacted in every start, or in effect in its lowest structure, is missing. Reactions weren't searched for and no barrier was calculated, so a member with no remark on a lower product may be only metastable too. Members can also differ in their cell, as each one's coverage shows, and unlike surfaces in their slab's thickness and in how fully they're ended. The methods beyond DFT are single points on r²SCAN+rVV10's structures. The RPA takes the whole slab and PBEsol's orbitals, and rSE adds renormalised single excitations. A CCSD(T)-corrected value is RPA+rSE's on the slab, or failing that r²SCAN+rVV10's, plus CCSD(T)'s difference from it on a capped cluster."], "members": [{"member": "NH3", "note": "0.9 per nm²; no bond to the surface; in r²SCAN+rVV10 its class is unchecked against measurements; in CCSD(T) its class is unchecked against measurements", "CCSD(T)-corrected": -0.12, "RPA+rSE": -0.13, "RPA": -0.09, "r²SCAN+rVV10": -0.13, "rev-vdW-DF2": -0.12, "RPBE-D3": -0.13, "HSE06-D3": -0.13, "ωB97M-V": -0.13}, {"member": "H2O", "note": "0.9 per nm²; no bond to the surface; in r²SCAN+rVV10 its class is unchecked against measurements; in CCSD(T) its class is unchecked against measurements", "CCSD(T)-corrected": -0.12, "RPA+rSE": -0.14, "RPA": -0.08, "r²SCAN+rVV10": -0.14, "rev-vdW-DF2": -0.12, "RPBE-D3": -0.13, "HSE06-D3": -0.12, "ωB97M-V": -0.13}, {"member": "HF", "note": "0.9 per nm²; no bond to the surface; in r²SCAN+rVV10 its class is unchecked against measurements; in CCSD(T) its class is unchecked against measurements", "CCSD(T)-corrected": -0.12, "RPA+rSE": -0.15, "RPA": -0.08, "r²SCAN+rVV10": -0.17, "rev-vdW-DF2": -0.13, "RPBE-D3": -0.14, "HSE06-D3": -0.13, "ωB97M-V": -0.14}], "agreement": {"margin": 0.05, "all methods": {"on_each_member's_sign": {"agree": 3, "disagree": 0}, "on_each_pair's_order": {"agree": 0, "disagree": 0, "too_close_to_tell": 3}}, "RPA+rSE against CCSD(T)-corrected": {"on_each_member's_sign": {"agree": 3, "disagree": 0}, "on_each_pair's_order": {"agree": 0, "disagree": 0, "too_close_to_tell": 3}, "mean_difference": -0.02, "mean_absolute_difference_as_percent_of_the_mean_size": 16.7, "mean_absolute_difference_in_changes_between_members_as_percent_of_their_mean_size": null}, "RPA against CCSD(T)-corrected": {"on_each_member's_sign": {"agree": 3, "disagree": 0}, "on_each_pair's_order": {"agree": 0, "disagree": 0, "too_close_to_tell": 3}, "mean_difference": 0.0367, "mean_absolute_difference_as_percent_of_the_mean_size": 30.6, "mean_absolute_difference_in_changes_between_members_as_percent_of_their_mean_size": null}, "r²SCAN+rVV10 against CCSD(T)-corrected": {"on_each_member's_sign": {"agree": 3, "disagree": 0}, "on_each_pair's_order": {"agree": 0, "disagree": 0, "too_close_to_tell": 3}, "mean_difference": -0.0267, "mean_absolute_difference_as_percent_of_the_mean_size": 22.2, "mean_absolute_difference_in_changes_between_members_as_percent_of_their_mean_size": null}, "rev-vdW-DF2 against CCSD(T)-corrected": {"on_each_member's_sign": {"agree": 3, "disagree": 0}, "on_each_pair's_order": {"agree": 0, "disagree": 0, "too_close_to_tell": 3}, "mean_difference": -0.00333, "mean_absolute_difference_as_percent_of_the_mean_size": 2.8, "mean_absolute_difference_in_changes_between_members_as_percent_of_their_mean_size": null}, "RPBE-D3 against CCSD(T)-corrected": {"on_each_member's_sign": {"agree": 3, "disagree": 0}, "on_each_pair's_order": {"agree": 0, "disagree": 0, "too_close_to_tell": 3}, "mean_difference": -0.0133, "mean_absolute_difference_as_percent_of_the_mean_size": 11.1, "mean_absolute_difference_in_changes_between_members_as_percent_of_their_mean_size": null}, "HSE06-D3 against CCSD(T)-corrected": {"on_each_member's_sign": {"agree": 3, "disagree": 0}, "on_each_pair's_order": {"agree": 0, "disagree": 0, "too_close_to_tell": 3}, "mean_difference": -0.00667, "mean_absolute_difference_as_percent_of_the_mean_size": 5.6, "mean_absolute_difference_in_changes_between_members_as_percent_of_their_mean_size": null}, "ωB97M-V against CCSD(T)-corrected": {"on_each_member's_sign": {"agree": 3, "disagree": 0}, "on_each_pair's_order": {"agree": 0, "disagree": 0, "too_close_to_tell": 3}, "mean_difference": -0.0133, "mean_absolute_difference_as_percent_of_the_mean_size": 11.1, "mean_absolute_difference_in_changes_between_members_as_percent_of_their_mean_size": null}}}]}